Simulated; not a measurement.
{"formula": "LaMgB3O7", "space_group": "Cmme", "property": "phonon spectrum", "method": {"name": "harmonic phonons by finite displacements in r²SCAN", "program": "The DFT code for the forces and phonopy 4.13 for the interpolation, with our own scripts for the force constants and sums", "known_error": "In our tests of r²SCAN on insulators without moments, the highest optical frequency at Γ, without any longitudinal shift, was typically 1.3% from the measured one (91 crystals) and the entropy at 298 K 1.2% (62), with nine in ten within about 6 and 4%, but one soft polar mode was 30% too low."}, "notes": ["The force constants are from frozen waves at 6 distinct wavevectors, on a superlattice that is at least 9 Å across.", "The LO–TO splitting is from Born charges and ε∞ found by perturbation theory with r²SCAN.", "The optical frequencies at Γ are without the shift of the longitudinal modes.", "On a superlattice under 10 Å across the displacements may be off by 5% or more, since it has few of the long waves on which they rest.", "The sums over the modes are given whether or not the crystal survives to each temperature, and leave out anharmonicity and thermal expansion.", "An instability between the calculated wavevectors could be missed, as could a weak one to a uniform strain.", "The Debye temperature is that of a Debye spectrum with the same mean frequency, and can lie far from the usual one, which rests on the sound waves.", "The dispersion's lines are in the reciprocal axes of the conventional cell, and run from Γ up to the wave that doubles the primitive cell. A point with * is interpolated, which is least sure for the lowest branches, and can make a real mode imaginary. At ζ = 0 the longitudinal modes have their shift for that direction. On a superlattice under 10 Å across, a low mode with * can be off by half or more, as one was in our test of HfVGe.", "Wavevectors q are in the reciprocal axes of the conventional cell. After ≡ comes the shortest equivalent one.", "The remaining notes are on the crystal's structure and ground state.", "The gap in r²SCAN is typically 20 to 30% too narrow, by our tests."], "values": {"has_imaginary_modes": false, "highest_frequency_cm-1": 1358, "optical_frequencies_at_gamma_cm-1": [78, 105, 131, 158, 178, 182, 208, 248, 249, 268, 291, 303, 304, 309, 315, 321, 335, 337, 360, 369, 372, 388, 402, 416, 423, 434, 441, 474, 478, 484, 527, 547, 550, 554, 555, 560, 600, 616, 629, 631, 639, 670, 701, 708, 730, 736, 740, 746, 775, 775, 780, 799, 803, 813, 816, 857, 918, 944, 955, 971, 985, 995, 996, 1040, 1085, 1100, 1106, 1142, 1192], "highest_longitudinal_frequency_at_gamma_cm-1": 1357, "frequencies_at_zone_boundary_cm-1": {"q = (1, 0, 0) ≡ (0, 1, 0)": [70, 92, 114, 116, 137, 156, 159, 184, 232, 233, 236, 263, 268, 281, 284, 287, 295, 318, 325, 346, 362, 365, 383, 388, 393, 409, 426, 445, 447, 451, 478, 482, 483, 491, 493, 518, 523, 586, 587, 617, 619, 619, 622, 628, 641, 689, 693, 722, 737, 752, 754, 763, 768, 778, 791, 807, 877, 914, 924, 951, 951, 972, 974, 988, 990, 1005, 1049, 1092, 1094, 1141, 1150, 1161], "q = (0, 0, 1/2)": [73, 99, 107, 112, 135, 165, 170, 171, 178, 190, 248, 255, 265, 278, 279, 299, 304, 304, 308, 355, 359, 377, 383, 385, 392, 393, 397, 426, 433, 433, 473, 500, 503, 506, 535, 540, 550, 560, 578, 596, 603, 620, 646, 653, 671, 689, 703, 728, 732, 736, 753, 769, 770, 776, 805, 807, 813, 813, 854, 901, 949, 951, 976, 980, 983, 989, 1007, 1046, 1142, 1161, 1187, 1358], "q = (1, 0, 1/2)": [81, 111, 126, 128, 129, 166, 187, 190, 235, 245, 266, 266, 282, 284, 305, 309, 316, 317, 325, 332, 336, 338, 342, 342, 372, 414, 418, 433, 465, 473, 482, 484, 486, 494, 496, 523, 563, 578, 593, 594, 610, 616, 625, 636, 642, 689, 696, 716, 720, 722, 749, 758, 766, 770, 784, 792, 885, 891, 898, 940, 950, 959, 965, 970, 972, 972, 1001, 1027, 1130, 1216, 1221, 1255], "q = (1/2, 1/2, 0)": [84, 84, 103, 103, 144, 144, 180, 180, 216, 216, 227, 227, 274, 274, 283, 283, 321, 321, 340, 340, 371, 371, 387, 387, 406, 406, 411, 411, 434, 434, 477, 477, 483, 483, 531, 531, 564, 564, 590, 590, 611, 611, 638, 638, 696, 696, 700, 700, 748, 748, 778, 778, 781, 781, 792, 792, 861, 861, 920, 920, 954, 954, 986, 986, 1031, 1031, 1050, 1050, 1106, 1106, 1163, 1163], "q = (1/2, 1/2, 1/2)": [107, 107, 115, 115, 145, 145, 192, 192, 230, 230, 257, 257, 269, 269, 279, 279, 315, 315, 323, 323, 340, 340, 386, 386, 401, 401, 414, 414, 447, 447, 469, 469, 493, 493, 533, 533, 565, 565, 591, 591, 610, 610, 645, 645, 682, 682, 690, 690, 751, 751, 761, 761, 778, 778, 785, 785, 860, 860, 872, 872, 958, 958, 968, 968, 988, 988, 1021, 1021, 1154, 1154, 1262, 1262]}, "dispersion_cm-1": {"(ζ, 0, 0)": {"ζ = 0": [0, 0, 0, 91, 105, 131, 178, 182, 182, 208, 248, 267, 291, 293, 303, 304, 309, 321, 325, 335, 337, 360, 369, 372, 388, 402, 416, 423, 434, 441, 474, 479, 484, 527, 547, 550, 554, 555, 560, 599, 616, 631, 639, 641, 670, 701, 708, 736, 740, 746, 775, 775, 780, 799, 803, 813, 816, 857, 918, 928, 944, 955, 985, 995, 996, 1014, 1040, 1085, 1100, 1106, 1142, 1192], "ζ = 1/2*": [76, 88, 92, 126, 127, 148, 171, 190, 195, 221, 231, 236, 272, 288, 294, 298, 306, 325, 332, 341, 350, 381, 382, 383, 396, 400, 417, 432, 440, 449, 453, 458, 467, 508, 520, 538, 564, 582, 591, 595, 606, 630, 640, 644, 644, 682, 704, 731, 740, 751, 768, 781, 786, 787, 792, 813, 846, 869, 913, 925, 945, 954, 972, 998, 1023, 1035, 1041, 1061, 1095, 1129, 1141, 1174], "ζ = 1": [70, 92, 114, 116, 137, 156, 159, 184, 232, 233, 236, 263, 268, 281, 284, 287, 295, 318, 325, 346, 362, 365, 383, 388, 393, 409, 426, 445, 447, 451, 478, 482, 483, 491, 493, 518, 523, 586, 587, 617, 619, 619, 622, 628, 641, 689, 693, 722, 737, 752, 754, 763, 768, 778, 791, 807, 877, 914, 924, 951, 951, 972, 974, 988, 990, 1005, 1049, 1092, 1094, 1141, 1150, 1161]}, "(0, ζ, 0)": {"ζ = 0": [0, 0, 0, 78, 105, 131, 158, 182, 208, 223, 248, 249, 267, 291, 303, 304, 309, 315, 321, 335, 337, 360, 369, 373, 388, 402, 416, 434, 434, 441, 474, 479, 484, 527, 547, 551, 554, 555, 560, 599, 616, 629, 637, 639, 670, 708, 730, 736, 740, 746, 755, 775, 775, 781, 799, 803, 813, 857, 918, 944, 955, 971, 983, 985, 995, 996, 1083, 1085, 1100, 1120, 1142, 1192], "ζ = 1/2*": [65, 66, 88, 110, 123, 141, 147, 182, 242, 245, 246, 252, 255, 257, 274, 289, 304, 325, 325, 345, 361, 370, 378, 379, 384, 399, 408, 420, 455, 470, 474, 477, 511, 514, 518, 519, 541, 545, 575, 587, 615, 624, 625, 673, 675, 680, 713, 727, 748, 750, 754, 761, 762, 772, 788, 804, 863, 888, 916, 952, 961, 974, 976, 977, 990, 1002, 1071, 1086, 1106, 1112, 1154, 1178], "ζ = 1": [70, 92, 114, 116, 137, 156, 159, 184, 232, 233, 236, 263, 268, 281, 284, 287, 295, 318, 325, 346, 362, 365, 383, 388, 393, 409, 426, 445, 447, 451, 478, 482, 483, 491, 493, 518, 523, 586, 587, 617, 619, 619, 622, 628, 641, 689, 693, 722, 737, 752, 754, 763, 768, 778, 791, 807, 877, 914, 924, 951, 951, 972, 974, 988, 990, 1005, 1049, 1092, 1094, 1141, 1150, 1161]}, "(0, 0, ζ)": {"ζ = 0": [0, 0, 0, 78, 105, 156, 158, 178, 198, 208, 248, 249, 267, 291, 303, 304, 310, 315, 321, 335, 337, 360, 369, 372, 388, 416, 420, 423, 434, 474, 479, 483, 504, 527, 547, 550, 555, 557, 560, 599, 616, 629, 631, 639, 670, 701, 708, 730, 736, 740, 746, 775, 775, 780, 799, 803, 813, 816, 857, 918, 945, 955, 971, 985, 995, 996, 1040, 1085, 1100, 1106, 1142, 1357], "ζ = 1/4*": [63, 81, 97, 103, 125, 146, 164, 180, 197, 201, 222, 257, 262, 267, 286, 298, 302, 317, 333, 343, 344, 366, 370, 380, 388, 403, 423, 430, 440, 459, 467, 474, 512, 534, 534, 541, 548, 559, 570, 596, 609, 626, 641, 643, 671, 693, 707, 728, 735, 736, 751, 771, 775, 776, 802, 805, 811, 816, 856, 912, 941, 952, 974, 986, 987, 992, 1021, 1062, 1123, 1138, 1167, 1358], "ζ = 1/2": [73, 99, 107, 112, 135, 165, 170, 171, 178, 190, 248, 255, 265, 278, 279, 299, 304, 304, 308, 355, 359, 377, 383, 385, 392, 393, 397, 426, 433, 433, 473, 500, 503, 506, 535, 540, 550, 560, 578, 596, 603, 620, 646, 653, 671, 689, 703, 728, 732, 736, 753, 769, 770, 776, 805, 807, 813, 813, 854, 901, 949, 951, 976, 980, 983, 989, 1007, 1046, 1142, 1161, 1187, 1358]}}, "density_of_states": {"bin_width_cm-1": 100, "percent_of_modes": [2, 9, 11, 12, 11, 9, 10, 13, 4, 9, 4, 4, 1, 0]}, "mean_frequency_cm-1": 573, "mean_frequency_by_element_cm-1": {"La": 131, "Mg": 370, "B": 824, "O": 558}, "debye_temperature_of_the_mean_frequency_K": 1100, "widest_gap_cm-1": 0, "zero_point_energy_meV_per_atom": 106.6, "vibrational_free_energy_meV_per_atom": {"50 K": 107, "100 K": 106, "200 K": 102, "298 K": 92, "600 K": 36, "1000 K": -87}, "vibrational_entropy_J_per_K_mol_atoms": {"50 K": 0.5, "100 K": 2.1, "200 K": 6.6, "298 K": 11.3, "600 K": 23.8, "1000 K": 35.1}, "isochoric_heat_capacity_J_per_K_mol_atoms": {"50 K": 1.2, "100 K": 3.9, "200 K": 9.7, "298 K": 14.2, "600 K": 20.8, "1000 K": 23.3}, "isochoric_specific_heat_at_298_K_J_per_g_K": 0.554, "mean_on_site_force_constant_N_per_m": {"La": 181, "Mg": 223, "B": 480, "O": 352}, "rms_displacement_along_one_axis_at_298_K_Å": {"La": 0.066, "Mg": 0.064, "B": 0.059, "O": 0.063}, "rms_displacement_along_one_axis_at_0_K_Å": {"La": 0.033, "Mg": 0.047, "B": 0.049, "O": 0.049}, "rms_displacement_by_axis_at_298_K_Å": {"La": {"a": 0.062, "b": 0.064, "c": 0.071}, "Mg": {"a": 0.074, "b": 0.057, "c": 0.058}, "B": {"a": 0.061, "b": 0.058, "c": 0.058}, "O": {"a": 0.068, "b": 0.061, "c": 0.059}}}, "structure": {"cell": {"a": 8.055, "b": 11.858, "c": 4.594}, "sites": [["La", "4e", 0.25, 0.25, 0], ["Mg", "4c", 0, 0, 0], ["B", "4b", 0.25, 0, 0.5], ["B", "8m", 0, 0.135, 0.4589], ["O", "4g", 0, 0.25, 0.3239], ["O", "8m", 0, 0.1385, 0.7629], ["O", "16o", 0.1476, 0.0755, 0.3158]], "relaxed_in": "r²SCAN", "starting_structure": "a guess, made by putting other elements into another crystal's structure, and relaxing or resizing it with learned potentials"}, "ground_state": {"method": "r²SCAN", "program": "dft", "energy_above_hull_meV_per_atom": 1, "magnetic_order": "none"}, "notes_on_the_results": {"notes": ["The zone's boundary is listed only where a wave doubles the cell. The softest mode there has 99% of its kinetic energy on La. La moves furthest.", "The spectrum has no gap wider than 6 cm⁻¹."]}, "run_times": {"this_property": ["r²SCAN single point (24 atoms, 64 k-points): 16 s on 4 vCPUs (AMD EPYC).", "r²SCAN single point, 98 runs: from 9 s (24 atoms, 64 k-points) to 24 s (48 atoms, 32 k-points) on 16 vCPUs (AMD EPYC), summing to 26 min.", "r²SCAN DFPT permittivity and Born charges with their ground state (24 atoms, 54 k-points, further k-points of its own for the field's response): 16 s on 16 vCPUs (AMD EPYC).", "phonopy, phonon spectrum and thermal properties from given force constants (24 atoms): 5 s on 4 vCPUs (AMD EPYC).", "phonopy, phonon density of states from given force constants (24 atoms): 3 s on 4 vCPUs (AMD EPYC).", "phonopy, phonon dispersion from given force constants (24 atoms): 2 s on 4 vCPUs (AMD EPYC).", "Together these used 6.9 vCPU-hours."]}}